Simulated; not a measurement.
{"reaction": "Mo(CH2CHCH2)Cp(CO)2 + HCOOH → Mo(HCOO)Cp(CO)2 + CH3CHCH2", "what": "Protolysis in the gas: the HCOO of HCOOH takes the place of CH2CHCH2 on Mo, and that leaves with its H.", "abbreviations": {"Cp": "cyclopentadienyl, C5H5", "CH2CHCH2": "allyl", "HCOO": "formate"}, "about": "One reaction of two uncharged molecules in the gas. The first is a precursor for atomic layer or chemical vapour deposition, a fragment of one or the product of its earlier exchanges, and the other a co-reactant, etchant, by-product or radical that it may meet. Such reactions run where doses overlap, and are only analogues of those on a surface. The reaction was listed by rule, so the same pair may react faster in another way, and its molecules may never have been made. Each is taken as a monomer, though some, such as BH3 and many of Al's, dimerise. Formulas show which atoms are joined, and no multiple bonds.", "method": {"program": "PySCF 2.15.1, in Gaussian basis sets with density fitting. Elements beyond Kr have scalar-relativistic core potentials, and lighter ones no relativity.", "search": "The learned potential OrbMol-v2 searched each molecule's shapes, conformers and spins. It sought the path from random guesses with the bonds half made, and by drawing the free molecules together, and followed each saddle down on both sides. Isomers of one complex are taken to interconvert freely.", "structures": "The lowest few forms of each molecule and the lowest path's saddles were relaxed in ωB97X-D3(BJ), in def2-TZVP with def2-SVP on C and H. So were that path's intermediates, and the reactants' complex and the deepest one where the potential binds them by over 34 kJ/mol, in one whole spin. That functional also gave the harmonic vibrations (by finite differences), the dipoles, the Mayer bond orders and the Hirshfeld charges, whose free atoms are spherical, spin-restricted Hartree–Fock ones.", "energies": "Single points on those structures in def2-TZVPD, with no counterpoise correction. ωB97M-V is the main method, and each molecule has the spin that is lowest in it. Open shells are unrestricted, and so is a singlet saddle, pair's complex or molecule with a partly filled d shell, where ωB97X-D3(BJ) finds that lower. Those states were tested for stability only in that functional, from which the others start. The d⁰ molecules of Cr, Ru and Os were tested too, unless a doubt says otherwise, but are taken as open shells only where all four functionals prefer that by 8 kJ/mol or more, since exact exchange favours it. Other singlet molecules are restricted and untested. r²SCAN has no exact exchange, and usually puts barriers too low. Spin–orbit coupling is left out, but for the levels of free O, OH and halogen atoms, which are from separate first-order PBE0 runs in our DFT code.", "thermal_terms": "Ideal gases at 1 bar, of rigid rotors with unscaled harmonic vibrations, each in one conformer. The entropy of modes under about 100 cm⁻¹ is damped by Grimme's formula. All the methods share these terms.", "rates": "Transition-state theory from the free reactants over each saddle, with Eckart's tunnelling. That is in series with their meeting, as hard spheres 5 Å across, and with the products' parting, by detailed balance with such a meeting (or for a single product, with its falling apart at kT/h). They're forward rates, in the limit of high pressure, with any complex in a steady state. An error of 10 kJ/mol changes one eightfold at 300 °C. The shared entropies' error can be tenfold too, and isn't in the spread."}, "known_errors": ["Against measurements on small molecules, ωB97M-V missed three of our five marks. Its reaction enthalpies are off by 7 kJ/mol on average (8%) in 27 cases with no transition metal, which passed, and by 20 (24%) in 14 with one, which missed. Its 16 rates of abstraction are off threefold on average, which passed. Its 12 other rates are off twentyfold, and their changes between like cases by 106%, which missed. The worst are its only two of transition metals: Ti(NMe2)4 with NH3 is ten million times too slow, for no known reason, and Fe(CO)4 with H2, which changes spin, 20,000 times too fast. Its 20 activation energies are off by 7 kJ/mol (42%), which missed. In that order CCSD(T), which lacks that Ti case, is off by 6%, 16%, elevenfold, eightfold and 21%. Four more cases have no calculated rate. Nearly all the rates are of silanes and germanes, and none is of Mo, W, Ru, Rh or Ir, nor of an exchange between centres, a silylation, an addition to an oxo or a transfer of O.", "In 47 random cases with a rate, most of them small, a separate search from other random starts gave one over ten times higher in 1 (2%), by 300,000 times, and over ten times lower in 2.", "DFT refines only the potential's lowest saddle for a stage, unless that fails. "], "molecules": {"Mo(CH2CHCH2)Cp(CO)2": {"spin": "singlet", "reacting_bonds": ["Mo–C 2.20 Å, order 0.59; summed over that group's 3 donor atoms, 1.98"], "charges_e": ["Mo +0.38"], "dipole_D": 3.95, "symmetry_number": 1}, "HCOOH": {"spin": "singlet", "reacting_bonds": ["H–O 0.97 Å, order 0.95"], "dipole_D": 1.52, "symmetry_number": 1}, "Mo(HCOO)Cp(CO)2": {"spin": "singlet", "reacting_bonds": ["Mo–O 2.19 Å, order 0.47; summed over that group's 2 donor atoms, 0.95"], "charges_e": ["Mo +0.44"], "dipole_D": 3.62, "symmetry_number": 1}, "CH3CHCH2": {"spin": "singlet", "reacting_bonds": ["H–C 1.10 Å, order 0.96"], "dipole_D": 0.39, "symmetry_number": 1}}, "reaction_enthalpy_at_298_K_kJ_mol": {"ωB97M-V": -15.1, "PW6B95-D3(BJ)": -8.0, "PBE0-D3(BJ)": 7.3, "r²SCAN-D4": -10.3, "range": "22.4 kJ/mol, 220% of their mean size", "signs": "differ"}, "of_which_zero_point_kJ_mol": -4.8, "reaction_entropy_at_298_K_J_mol_K": 16.3, "ωB97M-V_reaction_free_energy_at_1_bar_kJ_mol": {"100 °C": -21.2, "200 °C": -22.8, "300 °C": -24.5, "400 °C": -26.2}, "paths": [{"whole_spin": "singlet", "tries": 336, "path": "The lowest found. A lower one may exist.", "stages": [{"imaginary_mode_cm-1": "437i", "enthalpy_over_the_free_reactants_at_298_K_kJ_mol": {"ωB97M-V": 111.5, "PW6B95-D3(BJ)": 116.8, "PBE0-D3(BJ)": 113.8, "r²SCAN-D4": 109.1, "range": "7.7 kJ/mol, 7% of their mean size", "signs": "agree"}, "of_which_zero_point_kJ_mol": -10.0, "entropy_at_298_K_J_mol_K": -161.0, "parting": ["Mo–C 2.16 Å, order 0.68; summed over that group's 3 donor atoms, 1.78", "H–O 1.58 Å, order 0.22"], "forming": ["Mo–O 3.45 Å, order 0.04; summed over that group's 2 donor atoms, 0.07", "H–C 1.26 Å, order 0.51"], "other_bonds_between_the_two": ["Mo–H 2.10 Å, order 0.20"], "charge_on_the_first_reactants_atoms_e": 0.51, "structure_Å": "Mo 0.00 0.00 0.00; C 0.31 2.33 0.45; H -0.36 3.06 -0.01; H 0.78 2.74 1.35; C 1.26 1.69 -0.47; H 2.31 1.59 -0.20; C 0.80 1.34 -1.75; H 1.51 0.89 -2.46; H -0.04 1.87 -2.20; C 0.65 -0.57 2.18; H 0.54 0.15 2.99; C 1.78 -0.72 1.31; H 2.72 -0.18 1.40; C 1.46 -1.71 0.35; H 2.13 -2.09 -0.43; C 0.13 -2.18 0.63; H -0.39 -2.97 0.09; C -0.36 -1.48 1.77; H -1.35 -1.53 2.22; C -1.99 0.35 -0.07; O -3.12 0.52 -0.15; C -0.42 -0.70 -1.79; O -0.67 -1.15 -2.82; O -2.55 0.13 2.89; C -2.33 1.34 3.00; H -2.89 1.90 3.79; O -1.53 2.05 2.31; H -0.57 1.69 1.11"}]}], "rates": {"°C": [100, 200, 300, 400], "log10_rate_constant_cm3_per_molecule_and_s": {"ωB97M-V": [-30.5, -27.1, -24.8, -23.2], "PW6B95-D3(BJ)": [-31.2, -27.7, -25.3, -23.6], "PBE0-D3(BJ)": [-30.8, -27.3, -25.0, -23.4], "r²SCAN-D4": [-30.1, -26.8, -24.6, -23.0], "range": [1.1, 0.9, 0.7, 0.6]}, "ωB97M-V_log10_chance_per_collision": [-21.0, -17.7, -15.5, -13.9], "ωB97M-V_limited_at_300_°C_by": "a saddle", "ωB97M-V_tunnelling_factor_at_the_highest_saddle": [1.1, 1.1, 1.1, 1.0]}, "doubts": ["Some of these results are doubtful; see the notes after them."], "notes_on_the_results": {"doubts": ["DFT didn't confirm the potential's lowest saddle for a stage of the singlet path, so the one given is from its next, which was up to 39 kJ/mol higher."]}, "run_times": ["search over shapes, conformers and spins, with the learned potential OrbMol-v2, 4 runs (5 to 23 atoms): 21 to 249 s each on 4 vCPUs (AMD EPYC).", "ωB97X-D3(BJ) relaxations and vibrations, and single points in four functionals, in PySCF (23 atoms): 2,942 s on 8 vCPUs (Intel Xeon).", "ωB97X-D3(BJ) relaxations and vibrations, and single points in four functionals, in PySCF, 2 runs (5 to 9 atoms): 63 to 117 s each on 4 vCPUs (AMD EPYC).", "ωB97X-D3(BJ) relaxations and vibrations, and single points in four functionals, in PySCF (19 atoms): 3,291 s on 16 vCPUs (AMD EPYC).", "search for a reaction's path, with the learned potential OrbMol-v2, 3 runs (28 atoms): 1,066 to 2,406 s each on 16 vCPUs (AMD EPYC, Intel Xeon).", "ωB97X-D3(BJ) saddle search and vibrations, and single points in four functionals, in PySCF (28 atoms): 33,950 s on 16 vCPUs (Intel Xeon)."]}